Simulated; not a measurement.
{"property": "wetting of a surface by a metal: the energies of its first pseudomorphic layers", "metal": "Mo", "substrate": "Pd(100)", "series": ["Whole layers on Pd(100), by the metal", "Whole layers of Mo, by the substrate"], "slab": "The slab was cut from the bulk crystal, and its lowest 2 atoms are held. Its cell has 9 atoms.", "method": "Plane-wave PAW DFT, with a dipole correction, a 17×17 k-mesh and 0.15 eV of Gaussian smearing, from which the energies are extrapolated to none. r²SCAN+rVV10 (cutoff 450 eV) chose the structures. PBEsol (420 eV), rev-vdW-DF2 (420 eV) and RPBE (420 eV) relaxed those again wherever they give a value, with no wider search. Each of these has its own lattice constant. In the DFT code each final energy had a search for lower electronic states with collinear spins, which doesn't try every magnetic order. There is no spin–orbit, zero-point or thermal term, and no vibrations were calculated. The free atom is in each method's lowest state, which needn't be the real atom's.", "search": "Each layer has one atom in the face's smallest cell. It was relaxed from each deep hollow of the best stack so far. Each method then relaxed the best again from a shifted start with no symmetry, while the other places may be saddles. The buried layer began as the first, with its atom and the substrate's top one swapped. The face's smallest cell allows nothing with a longer period, such as a slightly denser or looser layer, a dislocation, a ripple, or an alloy or antiferromagnetic order within a layer, any of which could lie lower. The clean face is unreconstructed too, which favours wetting where the real one reconstructs.", "definitions": "A layer's energy is the best stack's with it less the best without it, for each atom, over the unstrained bulk metal. If the first is negative, a whole layer is lower than large islands on this bare surface, so the metal wets it in equilibrium. If it's positive, this pseudomorphic layer alone doesn't wet.", "known_errors": "This method missed our own mark against measurements. In r²SCAN+rVV10 the first layer's sign gave the observed growth in 29 of 35 pairs, and wrongly said 'wets' in 1 and 'does not wet' in 5, while guessing that metals alone are wetted gets 29. Most of the latter misses are cobalt's. Real growth needn't be in equilibrium, and no nitride or carbide was among those pairs. On twelve of their own faces, metals' layers, which should be zero, were within 0.04 eV of it (about 1% of their cohesive energies). The smallest cell can hold a layer that isn't stable. Growing a stack layer by layer can miss a lower one. ", "doubts": ["Some of these results are doubtful; see the notes after them."], "layers'_energies_over_the_bulk_metal_eV": {"layer 1": {"r²SCAN+rVV10": 0.84, "PBEsol": 0.71, "rev-vdW-DF2": 0.75, "RPBE": 0.91}, "layer 2": {"r²SCAN+rVV10": -0.04, "PBEsol": -0.03, "rev-vdW-DF2": -0.06, "RPBE": -0.07}, "layer 3": {"r²SCAN+rVV10": 0.51, "PBEsol": 0.48, "rev-vdW-DF2": 0.48, "RPBE": 0.5}}, "agreement_on_the_sign": {"layer 1": "all 4 methods agree", "layer 2": "too close to tell, as a value is within 0.04 eV of zero", "layer 3": "all 4 methods agree"}, "first_layer's_change_of_the_surface_energy_J_per_m2": {"r²SCAN+rVV10": 1.77, "PBEsol": 1.51, "rev-vdW-DF2": 1.58, "RPBE": 1.83}, "first_layer's_binding_against_free_atoms_eV": {"r²SCAN+rVV10": 5.15, "PBEsol": 6.41, "rev-vdW-DF2": 6.01, "RPBE": 4.74}, "first_layer_buried_under_the_substrate's_top_layer_over_lying_on_it_eV": {"r²SCAN+rVV10": -1.22, "PBEsol": -1.26, "rev-vdW-DF2": -1.26, "RPBE": -1.32}, "free_atom's_unpaired_electrons": {"r²SCAN+rVV10": 6.0, "PBEsol": 6.0, "rev-vdW-DF2": 6.0, "RPBE": 6.0}, "bulk_metal_cohesive_energy_eV": {"r²SCAN+rVV10": 5.99, "PBEsol": 7.12, "rev-vdW-DF2": 6.76, "RPBE": 5.65}, "in_r²SCAN+rVV10": {"surface_cell_ang": [[2.751, 0.0], [0.0, 2.751]], "bulk_metal": "bcc, with a = 3.143 Å", "principal_strains_of_the_layers_percent": {"against its own bcc (100)": [-12.5, -12.5], "against fcc (100) at the same volume per atom": [-1.8, -1.8]}, "clean_slab": {"work_function_eV": 5.13}, "with 1 layer": {"neighbours_beneath_from_the_first_layer_up": ["4 Pd at 2.70 Å, and straight above Pd at a depth of 3.88 Å"], "bader_charges_from_the_first_layer_up_e": [0.35], "Hirshfeld_moments_from_the_first_layer_up_muB": [0.0], "top_layer's_d_band_centre_within_-10_to_8_eV_of_the_Fermi_level_eV": -0.2, "work_function_eV": 5.15, "atoms_ang": ["Pd 0.000 0.000 2.000", "Pd 1.376 1.376 3.945", "Pd 0.000 0.000 5.885", "Pd 1.376 1.376 7.840", "Pd 0.000 0.000 9.792", "Pd 1.376 1.376 11.738", "Pd 0.000 0.000 13.680", "Pd 1.376 1.376 15.644", "Pd 0.000 0.000 17.652", "Mo 1.376 1.376 19.527"]}, "with 2 layers": {"neighbours_beneath_from_the_first_layer_up": ["1 Pd at 2.67 Å, 2 Pd at 2.72 Å and 1 Pd at 2.76 Å, and straight above Pd at a depth of 3.92 Å", "1 Mo at 2.46 Å"], "bader_charges_from_the_first_layer_up_e": [0.47, -0.06], "Hirshfeld_moments_from_the_first_layer_up_muB": [0.0, 0.0], "top_layer's_d_band_centre_within_-10_to_8_eV_of_the_Fermi_level_eV": -0.16, "work_function_eV": 4.61, "atoms_ang": ["Pd 0.000 0.000 2.000", "Pd 1.376 1.376 3.945", "Pd 0.001 -0.004 5.885", "Pd 1.377 1.368 7.840", "Pd 0.002 -0.011 9.793", "Pd 1.379 1.362 11.739", "Pd 0.004 -0.016 13.685", "Pd 1.380 1.358 15.648", "Pd -0.001 -0.024 17.672", "Mo 1.328 1.306 19.568", "Mo 3.179 3.157 21.669"]}, "with 3 layers": {"neighbours_beneath_from_the_first_layer_up": ["4 Pd at 2.71 Å, and straight above Pd at a depth of 3.91 Å", "1 Mo at 2.83 Å, 2 Mo at 2.93 Å and 1 Mo at 3.02 Å, and straight above Pd at a depth of 4.08 Å", "1 Mo at 2.49 Å"], "top_layer's_other_places_over_this_one_eV": {"4 Mo at 2.87 Å, and straight above Mo at a depth of 4.24 Å": 0.08}, "bader_charges_from_the_first_layer_up_e": [0.36, 0.12, -0.08], "Hirshfeld_moments_from_the_first_layer_up_muB": [-0.01, 0.0, -0.01], "top_layer's_d_band_centre_within_-10_to_8_eV_of_the_Fermi_level_eV": -0.17, "work_function_eV": 4.55, "atoms_ang": ["Pd 0.000 0.000 2.000", "Pd 1.376 1.376 3.945", "Pd 0.002 0.001 5.885", "Pd 1.379 1.377 7.840", "Pd 0.005 0.002 9.793", "Pd 1.381 1.378 11.739", "Pd 0.007 0.003 13.684", "Pd 1.383 1.378 15.651", "Pd 0.012 0.006 17.672", "Mo 1.386 1.380 19.563", "Mo 2.864 2.858 21.749", "Mo 4.671 4.665 23.855"]}, "with the buried layer": {"top_atoms_ang": ["Pd 0.000 0.000 13.694", "Pd 1.376 1.376 15.711", "Mo 0.000 0.000 17.613", "Pd 1.376 1.376 19.489"]}}, "notes_on_the_results": {"doubts": ["The program questioned the state or energy of the stack of 1 in RPBE (unconfirmed_state), the buried layer in RPBE (unconfirmed_state) and the clean slab in RPBE (unconfirmed_state).", "The clean slab is magnetic in r²SCAN+rVV10 and RPBE, which may be an artefact, and the energies there include whatever of that magnetism the metal quenches."]}, "run_times": ["r²SCAN+rVV10 relaxation of a bulk metal in the DFT code, 2 runs (1 atoms): 9 s each on 8 vCPUs (AMD EPYC).", "r²SCAN+rVV10 relaxation of a clean slab (9 atoms): 262 s on 16 vCPUs (AMD EPYC).", "r²SCAN+rVV10 relaxation of whole layers, with the search for lower states, in the DFT code, 8 runs (10 to 12 atoms): 223 to 557 s each on 8 vCPUs (AMD EPYC).", "r²SCAN+rVV10 relaxation of whole layers from a shifted start, with no symmetry, in the DFT code, 8 runs (10 to 12 atoms): 91 to 263 s each on 8 vCPUs (AMD EPYC).", "PBEsol relaxation of a bulk metal in the DFT code, 2 runs (1 atoms): 7 s each on 8 vCPUs (AMD EPYC).", "PBEsol relaxation of a clean slab (9 atoms): 21 s on 16 vCPUs (AMD EPYC).", "PBEsol relaxation of whole layers, with the search for lower states, in the DFT code, 4 runs (10 to 12 atoms): 98 to 211 s each on 8 vCPUs (AMD EPYC).", "PBEsol relaxation of whole layers from a shifted start, with no symmetry, in the DFT code, 4 runs (10 to 12 atoms): 45 to 77 s each on 8 vCPUs (AMD EPYC).", "rev-vdW-DF2 relaxation of a bulk metal in the DFT code, 2 runs (1 atoms): 7 to 9 s each on 8 vCPUs (AMD EPYC).", "rev-vdW-DF2 relaxation of a clean slab (9 atoms): 27 s on 16 vCPUs (AMD EPYC).", "rev-vdW-DF2 relaxation of whole layers, with the search for lower states, in the DFT code, 4 runs (10 to 12 atoms): 104 to 292 s each on 8 vCPUs (AMD EPYC).", "rev-vdW-DF2 relaxation of whole layers from a shifted start, with no symmetry, in the DFT code, 4 runs (10 to 12 atoms): 42 to 87 s each on 8 vCPUs (AMD EPYC).", "RPBE relaxation of a bulk metal in the DFT code, 2 runs (1 atoms): 7 to 12 s each on 8 vCPUs (AMD EPYC).", "RPBE relaxation of a clean slab (9 atoms): 18 s on 16 vCPUs (AMD EPYC).", "RPBE relaxation of whole layers, with the search for lower states, in the DFT code, 4 runs (10 to 12 atoms): 132 to 305 s each on 8 vCPUs (AMD EPYC).", "RPBE relaxation of whole layers from a shifted start, with no symmetry, in the DFT code, 4 runs (10 to 12 atoms): 82 to 169 s each on 8 vCPUs (AMD EPYC).", "r²SCAN+rVV10 single point of a clean slab, with the search for lower states, in the DFT code (9 atoms): 216 s on 16 vCPUs (AMD EPYC).", "r²SCAN+rVV10 states of a free atom in the DFT code (1 atoms): 25 s on 8 vCPUs (AMD EPYC).", "PBEsol single point of a clean slab, with the search for lower states, in the DFT code (9 atoms): 96 s on 16 vCPUs (AMD EPYC).", "PBEsol states of a free atom in the DFT code (1 atoms): 10 s on 8 vCPUs (AMD EPYC).", "rev-vdW-DF2 single point of a clean slab, with the search for lower states, in the DFT code (9 atoms): 69 s on 16 vCPUs (AMD EPYC).", "rev-vdW-DF2 states of a free atom in the DFT code (1 atoms): 18 s on 8 vCPUs (AMD EPYC).", "RPBE single point of a clean slab, with the search for lower states, in the DFT code (9 atoms): 121 s on 16 vCPUs (AMD EPYC).", "RPBE states of a free atom in the DFT code (1 atoms): 9 s on 8 vCPUs (AMD EPYC)."]}